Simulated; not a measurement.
{"material": "P6₃/m Ti₃Se₄(10-10) on Immm Sr₂PdO₃(001)", "family": "metals on semiconductors and insulators", "design": {"substrate": "Sr2PdO3", "film": "Ti3Se4", "fit": 1}, "method": "One abrupt interface between two stoichiometric slabs in vacuum, at 0 K, with the film strained to the substrate. Indices are on the axes of each space group's standard setting. Each crystal was relaxed beforehand in r²SCAN+rVV10 in VASP. The learned potential PET-MAD ranked its faces and endings, and with D3 chose the arrangement, and but for magnetic metals and some other magnets set the film's thinning and inner displacements and each slab's far face, which DFT holds as they are. r²SCAN+rVV10 in our DFT code (PAW, 480 eV, dipole correction) relaxed up to 6 Å on each side of the interface, and the same atoms of each slab alone, for up to three pairs of endings. The values are those of the pair with the highest work of separation less the cost of its two cuts, which is the potential's less what the bare slabs gain in DFT. Band edges are those of the unstrained bulk crystals in HSE06, plus any spin–orbit shift from r²SCAN in VASP, lined up by the atoms' potentials in each slab's middle, and followed to the interface along any field there.", "check_against_measurements": {"summary": "The barriers were compared with published measurements on 249 pairs, whatever face was measured and with a pair's two barriers related by its measured gap, and were 0.45 eV off for electrons and 0.53 for holes (root mean square), with the largest misses on wide gaps. Their differences between two substrates under one metal beat predicting none, though for electrons only narrowly without the gaps of over 5 eV, but those between two metals on one substrate didn't: they were 0.44 eV off against 0.38, though 70% of those measured at 0.2 eV or more had the right sign. The works were compared with those of 62 pairs, mostly from liquid drops on ceramics or glass and then raised by 28% (the median by which the solid metals' calculated surface energies exceed their liquids' measured surface tensions), and were 0.76 J/m² too high on average, most of all on nitrides, SiC and diamond, and their differences were worse than predicting none (1.04 against 0.54 J/m²). The dipole is unchecked. Where two metals' barriers were calculated to differ by 0.65 eV or more, the measured difference was typically a third of that, so a ranking of metals is the calculation's, and may not hold in real contacts. The 25 electron barriers that were calculated at 0.6 eV or less, with 1.5 eV or more for holes, were 0.5 eV too low on average. About a fifth of the library was added after this comparison: most of its magnets, ordered alloys and semimetals, every crystal of over 24 atoms, and those with Pr, Nd or a noble gas. Eleven electron barriers with those metals, seven of them Cr's, were then 0.77 eV off, or 0.43 without Cr on BN, which was 2.2 eV too low. Three more were stopped unfinished.", "properties": {"electron barrier": {"bar": "missed, with an error in a change of substrate of 0.63 eV, against a bar of 0.40 and 1.31 for predicting no change", "least_change_taken_as_resolved": "0.65 eV"}, "hole barrier": {"bar": "missed, with an error in a change of substrate of 0.80 eV, against a bar of 0.40 and 1.71 for predicting no change", "least_change_taken_as_resolved": "0.8 eV"}}, "failed": {"a barrier's change between two metals on one substrate": "an error of 0.44 eV, against a bar of 0.40 and 0.38 for predicting no change", "work of separation": "an error in a change of 1.04 J/m², against a bar of 0.45 and 0.54 for predicting no change"}}, "known_limit": "Against measurements of liquid metals on crystals with a gap, this method's works of separation did worse than predicting no change. They are those of ideal, clean faces, and can be many times the measured ones, above all on diamond, SiC and nitrides. Our DFT code often warns that a k-mesh, which is shifted off Γ, lacks the crystal's symmetry. For 107 bulk crystals with that warning, the HSE06 gaps were within 0.1 eV of VASP's. Its effect on the slabs is untested.", "warnings": ["Nothing tests how far the two crystals would react in time, or whether this interface could be grown. Other faces, endings or oxygen contents can give very different values."], "caution": "Some of these results are doubtful; see the notes after them.", "substrate": {"formula": "Sr2PdO3", "space_group": "Immm", "lattice_lengths_A": [3.518, 3.992, 12.779], "face": "(001)", "cells_in_the_ending": 1, "outer_planes_before_relaxing": "SrO, PdO at 2.0 Å", "on_the_relaxed_bare_face": "each element's outermost atom lies at a depth of 0.0 Å for O, 0.2 Å for Sr and 2.0 Å for Pd", "hse06_gap_eV": 2.03, "r2scan_rvv10_gap_without_spin_orbit_coupling_eV": 0.57, "spin_orbit_coupling_included": true, "bare_ionisation_energy_eV": 3.89, "bare_electron_affinity_eV": 1.86}, "film": {"formula": "Ti3Se4", "space_group": "P6_3/m", "lattice_lengths_A": [9.857, 9.857, 3.568], "face": "(10-10)", "cells_in_the_ending": 1, "outer_planes_before_relaxing": "Ti, Se at 0.7 Å, Se at 1.5 Å, Ti at 2.2 Å", "on_the_relaxed_bare_face": "each element's outermost atom lies at a depth of 0.0 Å for Ti and 0.2 Å for Se", "note": "The lattice lengths are the unstrained crystal's, and the bare levels the strained film's.", "bare_work_function_eV": 3.65}, "fit": "2 cells of Ti₃Se₄(10-10) on 5 of Sr₂PdO₃(001), with [0001] along [100], in 70.2 Å² and 176 atoms; the film is strained by +1.3% and −1.4% in the plane and +0.0% along its normal", "values": {"electron_barrier_eV": 0.44, "hole_barrier_eV": 1.59, "work_of_separation_J_per_m2": 1.64, "shortest_distance_across_A": 1.8, "interface_dipole_eV": 1.35}, "standard_errors": {"electron_barrier_eV": 0.2, "hole_barrier_eV": 0.2, "interface_dipole_eV": 0.2}, "definitions": {"electron_barrier_eV": "The substrate's conduction edge less the Fermi level.", "hole_barrier_eV": "The Fermi level less the substrate's valence edge.", "work_of_separation_J_per_m2": "The energy to part the interface into two relaxed slabs, with the film still strained.", "shortest_distance_across_A": "The shortest distance between an atom of the substrate and one of the film.", "interface_dipole_eV": "How far joining raises the film's levels against the substrate's, from where a common vacuum level puts them.", "standard_errors": "Rough allowances for tied endings, a field in a slab, charge in r²SCAN's bands or a semimetal's gap on the k-mesh. They aren't statistical, and leave out the method's own error."}, "search": ["the learned potential PET-MAD, with D3's dispersion, relaxed 30 placings of 3 pairs of endings, and has a work of separation of 1.79 J/m² for this one", "Sr₂PdO₃ ends, before relaxing and in one cell of its face, in SrO, PdO at 2.0 Å", "Ti₃Se₄ ends, before relaxing and in one cell of its face, in Ti, Se at 0.7 Å, Se at 1.5 Å, Ti at 2.2 Å"], "other_endings": ["in the same DFT with Ti₃Se₄ ending in Se₂, TiSe at 0.4 Å, Ti₂ at 1.7 Å, TiSe₂ at 3.0 Å, which ranks 1.10 J/m² behind: electron barrier 1.12 eV, hole barrier 0.91 eV, dipole +1.71 eV and work of separation 0.54 J/m², with a bare work function of 4.69 eV for Ti₃Se₄ and Se–O nearest across (its joined cell's furthest atom, of Ti, moved 0.33 Å; less sure, for charge in r²SCAN's own bands)", "in the same DFT with Ti₃Se₄ ending in Se, Ti at 1.5 Å, Se₂ at 3.1 Å, which ranks 1.37 J/m² behind: electron barrier 1.12 eV, hole barrier 0.91 eV, dipole +2.03 eV and work of separation 0.29 J/m², with a bare work function of 5.01 eV for Ti₃Se₄ and Se–O nearest across (its joined cell's furthest atom, of Se, moved 0.78 Å; less sure, for charge in r²SCAN's own bands)"], "bonding": "shortest distance across 1.80 Å (Ti–O, the film's atom first); contacts within 1.17 times their covalent radii and 0.7 Å of both atoms' shortest: Ti–O 2.8 per nm² at 1.80–1.81 Å, Se–Sr 7.1 per nm² at 3.25–3.34 Å", "structure": {"cell_A": [[3.518, 0.0, 0.0], [0.0, 19.962, 0.0], [0.0, 0.0, 53.76]], "symbols": "O Sr Pd O Sr O O Sr Pd O Sr O O Sr Pd O Sr O O Sr Pd O Sr O O Sr Pd O Sr O O Sr Pd O Sr O O Sr Pd O Sr O O Sr Pd O Sr O O Sr Pd O Sr O O Sr Pd O Sr O O Sr Pd O Sr O O Sr Pd O Sr O O Sr Pd O Sr O O Sr Pd O Sr O O Sr Pd O Sr O O Sr Pd O Sr O O Sr Pd O Sr O O Sr Pd O Sr O O Sr Pd O Sr O O Sr Pd O Sr O Se Se Se Ti Ti Ti Ti Se Se Se Ti Se Se Ti Se Se Se Ti Ti Ti Ti Se Se Se Ti Se Se Ti Se Se Se Ti Ti Ti Ti Se Se Se Ti Se Se Ti Se Se Se Ti Ti Ti Ti Se Se Se Ti Se Se Ti", "substrate_atoms": 120, "positions_from_the_learned_potential_A": [[1.76, 2.0, 6.57], [3.52, 19.96, 6.71], [1.76, 1.99, 8.61], [1.75, 3.99, 8.53], [3.52, 3.99, 10.47], [1.76, 1.99, 10.66], [0.0, 3.99, 12.94], [1.76, 2.0, 13.11], [0.0, 3.99, 14.99], [0.0, 2.0, 14.99], [1.76, 2.0, 16.87], [0.0, 3.99, 17.04], [1.76, 2.0, 19.33], [3.52, 0.0, 19.5], [1.76, 2.0, 21.38], [1.76, 3.99, 21.38], [0.0, 3.99, 23.26], [1.76, 2.0, 23.42], [3.51, 0.08, 25.64], [1.72, 1.98, 25.89], [3.48, 19.92, 27.66], [3.37, 1.96, 27.92], [1.67, 1.58, 29.63], [3.46, 19.76, 29.67], [1.76, 5.99, 6.57], [3.52, 3.99, 6.71], [1.76, 5.99, 8.61], [1.75, 7.98, 8.53], [3.52, 7.98, 10.47], [1.76, 5.99, 10.66], [0.0, 7.98, 12.94], [1.76, 5.99, 13.11], [0.0, 7.98, 14.99], [0.0, 5.99, 14.99], [1.76, 5.99, 16.87], [0.0, 7.98, 17.04], [1.76, 5.99, 19.33], [3.52, 3.99, 19.5], [1.76, 5.99, 21.38], [1.76, 7.98, 21.38], [0.0, 7.98, 23.26], [1.76, 5.99, 23.42], [3.5, 4.0, 25.81], [1.78, 6.01, 25.92], [3.49, 3.96, 27.84], [0.11, 5.97, 27.91], [1.79, 6.09, 29.72], [3.5, 3.95, 30.07], [1.76, 9.98, 6.57], [3.52, 7.98, 6.71], [1.76, 9.98, 8.61], [1.75, 11.98, 8.53], [3.52, 11.98, 10.47], [1.76, 9.98, 10.66], [0.0, 11.98, 12.94], [1.76, 9.98, 13.11], [0.0, 11.98, 14.99], [0.0, 9.98, 14.99], [1.76, 9.98, 16.87], [0.0, 11.98, 17.04], [1.76, 9.98, 19.33], [3.52, 7.98, 19.5], [1.76, 9.98, 21.38], [1.76, 11.98, 21.38], [0.0, 11.98, 23.26], [1.76, 9.98, 23.42], [3.5, 8.02, 25.76], [1.74, 9.97, 25.95], [3.51, 7.99, 27.81], [3.49, 10.01, 28.12], [1.74, 9.73, 29.87], [3.52, 7.89, 29.86], [1.76, 13.97, 6.57], [3.52, 11.98, 6.71], [1.76, 13.97, 8.61], [1.75, 15.97, 8.53], [3.52, 15.97, 10.47], [1.76, 13.97, 10.66], [0.0, 15.97, 12.94], [1.76, 13.97, 13.11], [0.0, 15.97, 14.99], [0.0, 13.97, 14.99], [1.76, 13.97, 16.87], [0.0, 15.97, 17.04], [1.76, 13.97, 19.33], [3.52, 11.98, 19.5], [1.76, 13.97, 21.38], [1.76, 15.97, 21.38], [0.0, 15.97, 23.26], [1.76, 13.97, 23.42], [3.49, 11.89, 25.82], [1.76, 13.97, 25.87], [3.47, 12.0, 27.85], [0.03, 14.01, 27.72], [1.74, 14.34, 29.53], [3.47, 12.33, 29.99], [1.76, 17.97, 6.57], [3.52, 15.97, 6.71], [1.76, 17.96, 8.61], [1.75, 19.96, 8.53], [3.52, 19.96, 10.47], [1.76, 17.96, 10.66], [0.0, 0.0, 12.94], [1.76, 17.97, 13.11], [0.0, 0.0, 14.99], [0.0, 17.97, 14.99], [1.76, 17.97, 16.87], [0.0, 0.0, 17.04], [1.76, 17.97, 19.33], [3.52, 15.97, 19.5], [1.76, 17.97, 21.38], [1.76, 0.0, 21.38], [0.0, 19.96, 23.26], [1.76, 17.97, 23.42], [0.01, 15.94, 25.65], [1.9, 17.97, 25.79], [3.49, 16.02, 27.67], [0.3, 17.97, 27.6], [1.75, 17.94, 29.63], [3.49, 16.09, 29.72], [3.48, 15.65, 47.19], [1.72, 12.55, 47.14], [1.72, 8.99, 46.78], [3.48, 10.79, 46.42], [1.72, 16.54, 45.64], [3.48, 13.71, 45.55], [1.72, 9.58, 44.26], [3.48, 11.45, 44.05], [3.48, 7.66, 44.1], [1.72, 14.62, 43.94], [1.72, 16.79, 42.38], [1.72, 9.29, 41.69], [3.48, 15.81, 40.84], [3.48, 8.3, 40.15], [3.48, 10.53, 38.72], [1.72, 17.52, 38.41], [1.72, 13.77, 38.27], [3.48, 15.59, 38.21], [1.72, 11.38, 37.11], [3.48, 8.7, 36.97], [1.72, 14.4, 35.79], [3.48, 16.24, 35.71], [3.48, 12.5, 35.55], [1.72, 9.48, 35.41], [1.73, 11.51, 33.88], [1.73, 13.92, 32.83], [3.49, 10.18, 32.59], [3.49, 12.49, 31.78], [3.48, 5.67, 47.19], [1.72, 2.57, 47.14], [1.72, 18.97, 46.78], [3.48, 0.81, 46.42], [1.72, 6.56, 45.64], [3.48, 3.73, 45.55], [1.72, 19.57, 44.26], [3.48, 1.47, 44.05], [3.48, 17.64, 44.1], [1.72, 4.64, 43.94], [1.72, 6.81, 42.38], [1.72, 19.27, 41.69], [3.48, 5.83, 40.84], [3.48, 18.28, 40.15], [3.48, 0.55, 38.72], [1.72, 7.54, 38.41], [1.72, 3.79, 38.27], [3.48, 5.61, 38.21], [1.72, 1.41, 37.12], [3.48, 18.72, 36.86], [1.72, 4.55, 35.84], [3.48, 6.35, 35.77], [3.48, 2.66, 35.65], [1.72, 19.64, 35.25], [1.72, 2.05, 33.91], [1.72, 4.62, 33.16], [3.48, 1.13, 32.33], [3.48, 3.56, 31.83]], "relaxed_positions_A": [[1.76, 2.0, 6.57], [3.52, 19.96, 6.71], [1.76, 1.99, 8.61], [1.75, 3.99, 8.53], [3.52, 3.99, 10.47], [1.76, 1.99, 10.66], [0.0, 3.99, 12.94], [1.76, 2.0, 13.11], [0.0, 3.99, 14.99], [0.0, 2.0, 14.99], [1.76, 2.0, 16.87], [0.0, 3.99, 17.04], [1.76, 2.0, 19.33], [3.52, 0.0, 19.5], [1.76, 2.0, 21.38], [1.76, 3.99, 21.38], [0.0, 3.99, 23.26], [1.76, 2.0, 23.42], [3.53, 0.06, 25.63], [1.73, 1.99, 25.9], [3.49, 19.9, 27.66], [3.43, 1.94, 27.89], [1.7, 1.58, 29.64], [3.47, 19.76, 29.67], [1.76, 5.99, 6.57], [3.52, 3.99, 6.71], [1.76, 5.99, 8.61], [1.75, 7.98, 8.53], [3.52, 7.98, 10.47], [1.76, 5.99, 10.66], [0.0, 7.98, 12.94], [1.76, 5.99, 13.11], [0.0, 7.98, 14.99], [0.0, 5.99, 14.99], [1.76, 5.99, 16.87], [0.0, 7.98, 17.04], [1.76, 5.99, 19.33], [3.52, 3.99, 19.5], [1.76, 5.99, 21.38], [1.76, 7.98, 21.38], [0.0, 7.98, 23.26], [1.76, 5.99, 23.42], [3.5, 3.99, 25.78], [1.76, 5.99, 25.93], [3.49, 3.95, 27.85], [0.01, 5.97, 27.89], [1.76, 6.09, 29.71], [3.49, 3.94, 30.09], [1.76, 9.98, 6.57], [3.52, 7.98, 6.71], [1.76, 9.98, 8.61], [1.75, 11.98, 8.53], [3.52, 11.98, 10.47], [1.76, 9.98, 10.66], [0.0, 11.98, 12.94], [1.76, 9.98, 13.11], [0.0, 11.98, 14.99], [0.0, 9.98, 14.99], [1.76, 9.98, 16.87], [0.0, 11.98, 17.04], [1.76, 9.98, 19.33], [3.52, 7.98, 19.5], [1.76, 9.98, 21.38], [1.76, 11.98, 21.38], [0.0, 11.98, 23.26], [1.76, 9.98, 23.42], [3.51, 8.01, 25.74], [1.75, 9.97, 25.95], [3.51, 7.99, 27.81], [3.54, 10.01, 28.06], [1.76, 9.74, 29.85], [3.52, 7.9, 29.85], [1.76, 13.97, 6.57], [3.52, 11.98, 6.71], [1.76, 13.97, 8.61], [1.75, 15.97, 8.53], [3.52, 15.97, 10.47], [1.76, 13.97, 10.66], [0.0, 15.97, 12.94], [1.76, 13.97, 13.11], [0.0, 15.97, 14.99], [0.0, 13.97, 14.99], [1.76, 13.97, 16.87], [0.0, 15.97, 17.04], [1.76, 13.97, 19.33], [3.52, 11.98, 19.5], [1.76, 13.97, 21.38], [1.76, 15.97, 21.38], [0.0, 15.97, 23.26], [1.76, 13.97, 23.42], [3.5, 11.9, 25.78], [1.71, 13.97, 25.87], [3.49, 12.01, 27.83], [-0.11, 14.02, 27.73], [1.7, 14.32, 29.54], [3.47, 12.28, 29.97], [1.76, 17.97, 6.57], [3.52, 15.97, 6.71], [1.76, 17.96, 8.61], [1.75, 19.96, 8.53], [3.52, 19.96, 10.47], [1.76, 17.96, 10.66], [0.0, 0.0, 12.94], [1.76, 17.97, 13.11], [0.0, 0.0, 14.99], [0.0, 17.97, 14.99], [1.76, 17.97, 16.87], [0.0, 0.0, 17.04], [1.76, 17.97, 19.33], [3.52, 15.97, 19.5], [1.76, 17.97, 21.38], [1.76, 0.0, 21.38], [0.0, 19.96, 23.26], [1.76, 17.97, 23.42], [0.0, 15.94, 25.64], [1.91, 17.98, 25.8], [3.49, 16.02, 27.66], [0.32, 17.96, 27.61], [1.75, 17.93, 29.65], [3.47, 16.08, 29.71], [3.48, 15.69, 47.31], [1.72, 12.59, 47.26], [1.72, 9.04, 46.91], [3.48, 10.84, 46.54], [1.72, 16.58, 45.77], [3.48, 13.76, 45.67], [1.72, 9.63, 44.39], [3.48, 11.49, 44.17], [3.48, 7.71, 44.22], [1.72, 14.67, 44.06], [1.72, 16.84, 42.51], [1.72, 9.33, 41.81], [3.48, 15.86, 40.97], [3.48, 8.35, 40.27], [3.48, 10.58, 38.84], [1.72, 17.57, 38.53], [1.72, 13.82, 38.39], [3.48, 15.64, 38.33], [1.72, 11.46, 37.24], [3.48, 8.71, 37.09], [1.72, 14.43, 35.9], [3.48, 16.27, 35.82], [3.48, 12.54, 35.62], [1.72, 9.55, 35.54], [1.72, 11.55, 33.97], [1.72, 13.87, 32.81], [3.49, 10.15, 32.64], [3.48, 12.4, 31.76], [3.48, 5.71, 47.31], [1.72, 2.61, 47.26], [1.72, 19.02, 46.91], [3.48, 0.86, 46.54], [1.72, 6.6, 45.77], [3.48, 3.78, 45.67], [1.72, 19.61, 44.39], [3.48, 1.51, 44.17], [3.48, 17.69, 44.22], [1.72, 4.69, 44.06], [1.72, 6.86, 42.51], [1.72, 19.31, 41.81], [3.48, 5.87, 40.97], [3.48, 18.33, 40.27], [3.48, 0.6, 38.84], [1.72, 7.59, 38.53], [1.72, 3.84, 38.39], [3.48, 5.65, 38.33], [1.72, 1.48, 37.24], [3.48, 18.73, 37.0], [1.72, 4.55, 35.95], [3.48, 6.37, 35.88], [3.48, 2.67, 35.71], [1.72, 19.67, 35.4], [1.72, 2.07, 33.94], [1.72, 4.62, 33.25], [3.48, 1.14, 32.35], [3.48, 3.56, 31.85]], "largest_force_eV_per_A": 0.023}, "notes_on_the_results": {"warnings": ["The Fermi level has reached r²SCAN's own conduction band, whose carriers hold it back, so the barriers are less sure. The edges are read just behind the relaxed atoms."]}, "run_times": ["structure search with the learned potential PET-MAD and D3 (176 atoms): 311 s on 16 vCPUs (AMD EPYC).", "r²SCAN+rVV10 potentials and edges of a bulk crystal in our DFT code (6 atoms): 5 s on 16 vCPUs (AMD EPYC).", "HSE06 band edges of a bulk crystal in our DFT code (6 atoms): 12 s on 16 vCPUs (AMD EPYC).", "r²SCAN+rVV10 relaxation of a slab in our DFT code, 7 runs (56 to 176 atoms): 245 to 3,312 s each on 16 vCPUs (Intel Xeon).", "r²SCAN+rVV10 single point of a slab in our DFT code, 3 runs (176 atoms): 366 to 631 s each on 60 vCPUs (AMD EPYC, Intel Xeon).", "r²SCAN+rVV10 single point of a slab in our DFT code, 4 runs (56 to 120 atoms): 77 to 329 s each on 16 vCPUs (Intel Xeon)."]}